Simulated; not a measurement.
{"formula": "Sc8RhIn3", "space_group": "P6_3mc", "property": "orbital make-up of the electronic states", "method": {"name": "r²SCAN, with Löwdin's projections of the states", "program": "our DFT code", "known_error": "In our tests on 61 crystals, our DFT code and VASP agreed within 0.05 eV on a centre and 1 point on a share nine times in ten, but another choice of orbitals often changes a share by 10 to 60% of itself, and typically moves a centre by 0.1 eV, or by 0.3 for an early metal's d and 0.7 for a metal's p."}, "notes": ["Our DFT code projects the states on free atoms' orbitals, made orthogonal by Löwdin's method, and our own script averages over energy, so counts and shares are approximate.", "A shell's centre is the mean energy of the middle 80% of its filled states, over all its element's atoms, and its marks are the means around their 10% and 90% points. Its count includes its share of the bonds, so a formally empty shell has one too.", "Energies are from the Fermi level, and states are counted down to −12 eV, or −17 for Sc 3d, In 5s and In 5p. A shell may have gaps between its marks, so its centre is a mean and needn't be a level. Weight in a distant band can pull a mark far out, and the centre too.", "Densities of states are of both spins, and are converged to about 5%, except beside narrow peaks and in dips. Those at the Fermi level are averaged over about 0.1 eV, so beside a steep edge they take in its tail.", "The rest of the states lies in shells that aren't named, such as most elements' outer s, or in no orbital, as between the atoms. Most metals' empty p shells aren't projected on, so their neighbours' counts and shares take in part of that weight.", "The d shell of Sc is wide enough to take in part of the neighbours' states, so its weight in the filled states and at the Fermi level can be too high.", "These states are calculated without spin–orbit coupling, which would split In 5p."], "values": {"filled_shells": {"Sc 3d": {"electrons_per_atom": 1.8, "centre_eV": -1.39, "lower_mark_eV": -3.7, "upper_mark_eV": -0.2}, "Rh 4d": {"electrons_per_atom": 8.3, "centre_eV": -2.84, "lower_mark_eV": -3.2, "upper_mark_eV": -2.2}, "In 5s": {"electrons_per_atom": 1.3, "centre_eV": -5.93, "lower_mark_eV": -7.0, "upper_mark_eV": -3.5}, "In 5p": {"electrons_per_atom": 2.9, "centre_eV": -1.93, "lower_mark_eV": -3.8, "upper_mark_eV": -0.7}}, "states_at_the_fermi_level_per_eV_per_atom": 0.24, "mean_states_per_eV_per_atom_in_ranges_from_the_fermi_level": {"−1.5 to 0 eV": 0.81, "−0.3 to 0 eV": 0.75, "0 to 0.3 eV": 0.37, "0 to 1.5 eV": 1.11}, "shares_at_the_fermi_level_percent": {"Sc 3d": 76, "In 5p": 8, "Rh 4d": 2, "In 5s": 1, "the rest": 14}, "states_at_the_fermi_level_per_eV_per_atom_of_its_element": {"Sc 3d": 0.28, "Rh 4d": 0.049, "In 5s": 0.006, "In 5p": 0.075}}, "structure": {"cell": {"a": 9.783, "c": 6.487}, "sites": [["Sc", "2a", 0, 0, 0], ["Sc", "2b", "1/3", "2/3", 0.1139], ["Sc", "6c", 0.1773, 0.8227, 0.7744], ["Sc", "6c", 0.4722, 0.5278, 0.4912], ["Rh", "2b", "1/3", "2/3", 0.7132], ["In", "6c", 0.1634, 0.8366, 0.2458]], "relaxed_in": "r²SCAN", "starting_structure": "a guess, made by putting other elements into another crystal's structure, and relaxing or resizing it with learned potentials"}, "ground_state": {"method": "r²SCAN", "program": "our DFT code", "energy_above_hull_meV_per_atom": 0, "magnetic_order": "none"}, "notes_on_the_results": {"notes": ["Within 1.5 eV of the Fermi level the density of states, per eV and atom and averaged over about 0.1 eV, is highest (1.98) at +1.05 eV. Within 1.5 eV of the Fermi level it is lowest (0.23) at +0.05 eV."]}, "run_times": {"this_property": ["Our DFT code, r²SCAN single point with density of states (24 atoms, 150 k-points, 640-point k-mesh for the density of states): 2.3 min on 16 vCPUs (Intel Xeon)."]}}